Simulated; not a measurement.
{"material": "amorphous Ge₂₉As₁₃Sb₁₃Te₄₅", "family": "chalcogenide glasses", "design": {"Ge": 29, "As": 13, "Sb": 13, "Si": 0, "Ga": 0, "chalcogens": {"Te": 100}}, "nominal_atomic_percent": {"Ge": 29, "As": 13, "Sb": 13, "Te": 45.0}, "method": "One small cell of this glass, which a learned potential quenched from the melt. r²SCAN-D3 in the DFT code relaxed the atoms without spin, in a cell whose volume the potential had set, and HSE06 was run on the result. A gap lies between a cell's highest filled and lowest empty levels at Γ. The gap without tail states leaves about four orbitals per hundred atoms out of each band. The formation energy is from the elements' crystals, with no correction. The quench is many orders of magnitude faster than any real melt's, and the glass has no hydrogen or pores, so a deposited film may be denser or lighter. This composition may crystallise or unmix when it is really melted. In tests r²SCAN-D3 lowered the potential's resting cells by 20 to 75 meV/atom, so the potential's structures are approximate.", "check_against_measurements": "None of these values has been checked against measurements.", "atoms_in_the_cell": {"As": 10, "Ge": 23, "Sb": 10, "Te": 35}, "shows_crystalline_order": false, "formation_energy_ev_per_atom": 0.057, "r2scan_gap_ev": 0.53, "r2scan_gap_without_tail_states_ev": 0.932, "hse06_gap_ev": 0.761, "hse06_gap_without_tail_states_ev": 1.205, "relaxation": {"converged": true, "steps": 24, "energy_change_ev": -2.68, "largest_force_left_ev_per_angstrom": 0.042}, "structure_from_the_learned_potential": {"cubic_cell_side_angstrom": 13.496, "positions_angstrom": {"As": [[2.144, 11.986, 0.509], [9.908, 12.164, 9.518], [9.321, 8.403, 8.731], [6.864, 5.793, 11.369], [8.262, 9.211, 10.831], [11.754, 2.17, 4.144], [5.824, 7.043, 3.69], [12.857, 13.114, 11.779], [8.294, 9.855, 4.088], [6.948, 5.763, 1.871]], "Ge": [[11.817, 4.764, 13.067], [2.352, 5.375, 5.552], [10.177, 0.654, 7.973], [7.967, 3.238, 9.728], [9.854, 10.574, 7.621], [5.638, 10.523, 7.315], [8.757, 7.162, 12.127], [1.394, 3.103, 2.667], [12.772, 4.286, 3.27], [3.912, 11.783, 12.106], [2.457, 5.025, 9.207], [3.792, 4.395, 13.145], [5.014, 0.358, 8.904], [6.19, 9.955, 1.489], [11.707, 10.391, 5.882], [5.481, 6.169, 13.385], [3.73, 3.776, 2.142], [1.776, 11.455, 7.5], [4.573, 2.725, 11.431], [3.27, 13.089, 2.42], [12.33, 11.812, 9.77], [0.047, 3.403, 11.794], [9.519, 11.623, 2.812]], "Sb": [[2.424, 9.6, 1.652], [5.895, 8.034, 10.22], [12.457, 5.861, 7.885], [10.261, 0.31, 11.953], [12.674, 11.421, 0.335], [3.079, 2.723, 6.122], [9.202, 2.181, 4.913], [6.253, 5.198, 5.624], [11.061, 1.373, 1.667], [13.267, 9.294, 9.871]], "Te": [[7.919, 11.601, 6.072], [2.965, 0.683, 10.893], [1.819, 5.617, 11.789], [6.19, 11.597, 9.736], [3.93, 12.788, 6.618], [13.282, 6.11, 5.096], [10.673, 2.452, 10.027], [12.782, 6.222, 1.474], [9.735, 3.584, 0.582], [8.935, 5.051, 4.586], [10.064, 4.521, 7.274], [13.406, 8.992, 12.67], [7.049, 7.773, 7.571], [4.856, 1.291, 1.234], [0.734, 9.589, 5.992], [10.976, 6.283, 11.115], [1.641, 0.927, 4.159], [7.492, 1.42, 7.743], [6.254, 12.258, 0.035], [8.316, 0.504, 2.62], [4.42, 8.67, 13.238], [11.819, 12.166, 3.937], [2.417, 10.241, 9.758], [5.341, 2.796, 4.301], [4.771, 3.81, 8.953], [6.971, 1.75, 11.762], [8.718, 7.603, 1.208], [13.413, 13.264, 7.863], [0.506, 3.509, 8.246], [0.623, 1.899, 0.466], [9.766, 11.01, 0.243], [3.3, 6.44, 3.227], [2.888, 7.016, 7.564], [10.407, 8.411, 4.73], [4.359, 10.816, 3.459]]}}, "structure_relaxed_by_dft": {"cubic_cell_side_angstrom": 13.496, "positions_angstrom": {"As": [[2.323, 11.981, 0.813], [9.766, 12.245, 9.814], [9.54, 8.538, 8.577], [6.88, 5.601, 11.102], [8.29, 9.137, 10.638], [11.921, 2.207, 4.058], [6.346, 6.838, 3.291], [12.704, 13.418, 11.858], [8.16, 10.097, 3.83], [7.083, 5.438, 1.39]], "Ge": [[12.06, 4.609, 12.841], [2.292, 5.386, 5.493], [10.023, 0.651, 8.161], [7.59, 3.263, 9.515], [9.791, 10.843, 7.656], [5.392, 10.467, 7.29], [8.812, 7.008, 11.741], [1.448, 3.155, 2.915], [12.796, 4.387, 3.347], [3.898, 11.708, 12.349], [2.445, 5.297, 9.203], [3.576, 4.553, 13.286], [5.266, 0.446, 9.337], [6.21, 9.693, 1.425], [11.403, 10.39, 5.792], [5.502, 6.099, 13.115], [3.706, 3.986, 2.352], [1.675, 11.634, 7.511], [4.341, 2.299, 12.375], [3.634, 12.936, 2.785], [12.236, 12.033, 9.884], [0.395, 3.251, 11.694], [9.483, 11.903, 2.78]], "Sb": [[2.437, 9.414, 1.422], [6.06, 7.822, 9.762], [12.111, 6.023, 7.933], [10.048, 0.047, 12.395], [13.04, 11.775, 0.442], [3.098, 2.767, 6.656], [9.424, 1.925, 4.848], [6.597, 5.137, 5.344], [11.276, 1.414, 1.491], [13.267, 9.529, 9.878]], "Te": [[7.753, 11.561, 6.069], [2.863, 0.505, 11.232], [1.732, 5.756, 11.78], [6.105, 11.393, 9.734], [3.867, 12.695, 6.621], [13.006, 6.322, 5.096], [10.31, 2.745, 9.957], [12.8, 6.134, 1.394], [9.887, 3.512, 0.271], [9.188, 4.694, 4.252], [10.051, 4.192, 7.434], [13.385, 9.269, 12.721], [7.473, 7.61, 7.297], [4.78, 1.678, 1.447], [0.396, 9.633, 6.259], [11.308, 6.417, 11.068], [1.738, 0.902, 4.216], [7.376, 1.226, 7.601], [6.235, 12.085, 0.187], [8.255, 0.715, 2.476], [4.495, 8.639, 12.889], [11.642, 12.442, 4.193], [2.402, 10.469, 9.703], [5.138, 2.775, 4.683], [4.419, 3.609, 9.09], [6.769, 1.528, 11.472], [8.915, 7.25, 0.83], [13.38, 13.459, 7.956], [0.32, 3.855, 8.51], [0.614, 2.001, 0.705], [9.891, 11.009, 0.338], [3.753, 6.73, 3.27], [2.949, 7.113, 7.379], [10.218, 8.525, 4.265], [4.259, 10.004, 3.539]]}}, "run_times": ["a learned potential's quench at 0.5 K/ps in LAMMPS, 4 melts to a run, 4 runs (400 atoms): 5,782 to 7,495 s each on 4 vCPUs (AMD EPYC).", "a learned potential's quench of 6 small cells in LAMMPS (78 atoms): 263 s on 4 vCPUs (AMD EPYC).", "r²SCAN-D3 relaxation, 6 runs (78 to 81 atoms): 167 to 467 s each on 16 vCPUs (AMD EPYC, Intel Xeon).", "r²SCAN-D3 single point, 6 runs (78 to 81 atoms): 10 to 46 s each on 16 vCPUs (AMD EPYC, Intel Xeon).", "HSE06 single point, 6 runs (78 to 81 atoms): 29 to 73 s each on 16 vCPUs (AMD EPYC, Intel Xeon)."]}